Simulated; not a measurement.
{"series": "Paramagnetic pairs with F on a site of N in wurtzite GaN, at the charge +1", "what_changes": "its partner (a small v is a vacancy)", "about": "These values are gathered from the members' own records, and the series may have further members that aren't given here. A pair of members is compared in the methods that have both. The methods disagree on it if two put it in opposite orders, each by more than any stated margin, and it's otherwise too close to tell if one is within that margin. Signs are counted likewise. A percentage is null where the mean size is within the margin. Agreement between methods doesn't show that they're right.", "quantities": [{"quantity": "the principal hyperfine coupling of ⁶⁹Ga, for the shell and along the axis where it's largest in HSE06, in MHz", "methods_and_checks": ["These are calculated by DFT in VASP, in HSE06, a dielectric-dependent PBE0, r²SCAN and PBEsol, all at HSE06's static structure, with no spin–orbit coupling. Even in the hybrids, a small isotropic part can be off by tens of per cent or more for that reason, as each record's tests on radicals show. Each cell has one k-point. For the same spin density a coupling goes as 1/S. Against measured couplings, HSE06's median error in size was 7% for nuclei other than transition-metal guests' own, which passed our check, and 39% for those, which missed it: d³ and d⁵ ions were too small, and the d⁷ and d⁸ ions of Co, Ni and Cu too large."], "members": [{"member": "Al_Ga, S = 1/2", "note": "never the lowest charge", "HSE06": 1658.0, "DD-PBE0": 1609.0, "r²SCAN": 1741.0, "PBEsol": 1419.0}, {"member": "As_N, S = 1/2", "note": "never the lowest charge", "HSE06": 1469.0, "DD-PBE0": 1434.0, "r²SCAN": 1491.0, "PBEsol": 1321.0}, {"member": "B_Ga, S = 1/2", "note": "never the lowest charge", "HSE06": 2446.0, "DD-PBE0": 2365.0, "r²SCAN": 2472.0, "PBEsol": 1975.0}, {"member": "F_N, S = 1/2", "note": "never the lowest charge", "HSE06": 1194.0, "DD-PBE0": 1169.0, "r²SCAN": 1209.0, "PBEsol": 1083.0}, {"member": "Fe_Ga, S = 2", "HSE06": 17.5, "DD-PBE0": 18.6, "r²SCAN": 19.7, "PBEsol": 22.0}, {"member": "In_Ga, S = 1/2", "note": "never the lowest charge", "HSE06": 64.6, "DD-PBE0": 70.7, "r²SCAN": 81.7, "PBEsol": 91.9}, {"member": "Li_Ga, S = 1/2", "HSE06": -108.0, "DD-PBE0": -104.0, "r²SCAN": -107.0, "PBEsol": -74.2}, {"member": "Mn_Ga, S = 5/2", "HSE06": 12.3, "DD-PBE0": 13.2, "r²SCAN": 14.8, "PBEsol": 16.7}, {"member": "P_N, S = 1/2", "note": "never the lowest charge", "HSE06": 1438.0, "DD-PBE0": 1405.0, "r²SCAN": 1467.0, "PBEsol": 1294.0}, {"member": "Sc_Ga, S = 1/2", "note": "never the lowest charge", "HSE06": 1713.0, "DD-PBE0": 1681.0, "r²SCAN": 1786.0, "PBEsol": 1568.0}, {"member": "v_Ga, S = 1", "note": "another state is close", "HSE06": -53.1, "DD-PBE0": -50.7, "r²SCAN": -53.5, "PBEsol": -44.0}], "agreement": {"margin": 1.0, "all methods": {"on_each_member's_sign": {"agree": 11, "disagree": 0}, "on_each_pair's_order": {"agree": 55, "disagree": 0}}, "DD-PBE0 against HSE06": {"on_each_member's_sign": {"agree": 11, "disagree": 0}, "on_each_pair's_order": {"agree": 55, "disagree": 0}, "mean_difference": -21.9, "mean_absolute_difference_as_percent_of_the_mean_size": 2.6, "mean_absolute_difference_in_changes_between_members_as_percent_of_their_mean_size": 3.0}, "r²SCAN against HSE06": {"on_each_member's_sign": {"agree": 11, "disagree": 0}, "on_each_pair's_order": {"agree": 55, "disagree": 0}, "mean_difference": 24.6, "mean_absolute_difference_as_percent_of_the_mean_size": 2.7, "mean_absolute_difference_in_changes_between_members_as_percent_of_their_mean_size": 2.9}, "PBEsol against HSE06": {"on_each_member's_sign": {"agree": 11, "disagree": 0}, "on_each_pair's_order": {"agree": 55, "disagree": 0}, "mean_difference": -107.0, "mean_absolute_difference_as_percent_of_the_mean_size": 13.1, "mean_absolute_difference_in_changes_between_members_as_percent_of_their_mean_size": 15.5}}}, {"quantity": "the principal hyperfine coupling of ¹⁴N, for the shell and along the axis where it's largest in HSE06, in MHz", "methods_and_checks": ["These are calculated by DFT in VASP, in HSE06, a dielectric-dependent PBE0, r²SCAN and PBEsol, all at HSE06's static structure, with no spin–orbit coupling. Even in the hybrids, a small isotropic part can be off by tens of per cent or more for that reason, as each record's tests on radicals show. Each cell has one k-point. For the same spin density a coupling goes as 1/S. Against measured couplings, HSE06's median error in size was 7% for nuclei other than transition-metal guests' own, which passed our check, and 39% for those, which missed it: d³ and d⁵ ions were too small, and the d⁷ and d⁸ ions of Co, Ni and Cu too large."], "members": [{"member": "Al_Ga, S = 1/2", "note": "never the lowest charge", "HSE06": 39.1, "DD-PBE0": 38.2, "r²SCAN": 41.8, "PBEsol": 34.2}, {"member": "As_N, S = 1/2", "note": "never the lowest charge", "HSE06": 25.9, "DD-PBE0": 25.5, "r²SCAN": 27.7, "PBEsol": 23.6}, {"member": "B_Ga, S = 1/2", "note": "never the lowest charge", "HSE06": 46.0, "DD-PBE0": 45.6, "r²SCAN": 47.8, "PBEsol": 41.2}, {"member": "F_N, S = 1/2", "note": "never the lowest charge", "HSE06": 35.2, "DD-PBE0": 34.7, "r²SCAN": 36.9, "PBEsol": 32.7}, {"member": "Fe_Ga, S = 2", "HSE06": 3.17, "DD-PBE0": 3.26, "r²SCAN": 4.78, "PBEsol": 3.11}, {"member": "In_Ga, S = 1/2", "note": "never the lowest charge", "HSE06": 34.8, "DD-PBE0": 34.0, "r²SCAN": 37.2, "PBEsol": 30.2}, {"member": "Li_Ga, S = 1/2", "HSE06": 99.1, "DD-PBE0": 92.8, "r²SCAN": 110.0, "PBEsol": 59.4}, {"member": "Mn_Ga, S = 5/2", "HSE06": 1.28, "DD-PBE0": 1.38, "r²SCAN": 2.4, "PBEsol": 1.51}, {"member": "P_N, S = 1/2", "note": "never the lowest charge", "HSE06": 24.7, "DD-PBE0": 24.4, "r²SCAN": 26.5, "PBEsol": 22.7}, {"member": "Sc_Ga, S = 1/2", "note": "never the lowest charge", "HSE06": 40.4, "DD-PBE0": 40.1, "r²SCAN": 43.4, "PBEsol": 38.0}, {"member": "v_Ga, S = 1", "note": "another state is close", "HSE06": 55.9, "DD-PBE0": 52.8, "r²SCAN": 64.6, "PBEsol": 40.6}], "agreement": {"margin": 1.0, "all methods": {"on_each_member's_sign": {"agree": 11, "disagree": 0}, "on_each_pair's_order": {"agree": 52, "disagree": 0, "too_close_to_tell": 3}}, "DD-PBE0 against HSE06": {"on_each_member's_sign": {"agree": 11, "disagree": 0}, "on_each_pair's_order": {"agree": 54, "disagree": 0, "too_close_to_tell": 1}, "mean_difference": -1.16, "mean_absolute_difference_as_percent_of_the_mean_size": 3.3, "mean_absolute_difference_in_changes_between_members_as_percent_of_their_mean_size": 6.0}, "r²SCAN against HSE06": {"on_each_member's_sign": {"agree": 11, "disagree": 0}, "on_each_pair's_order": {"agree": 54, "disagree": 0, "too_close_to_tell": 1}, "mean_difference": 3.41, "mean_absolute_difference_as_percent_of_the_mean_size": 9.3, "mean_absolute_difference_in_changes_between_members_as_percent_of_their_mean_size": 10.5}, "PBEsol against HSE06": {"on_each_member's_sign": {"agree": 11, "disagree": 0}, "on_each_pair's_order": {"agree": 52, "disagree": 0, "too_close_to_tell": 3}, "mean_difference": -7.12, "mean_absolute_difference_as_percent_of_the_mean_size": 19.4, "mean_absolute_difference_in_changes_between_members_as_percent_of_their_mean_size": 34.7}}}]}